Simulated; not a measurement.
{"formula": "Li2GdIO6", "space_group": "R-3", "property": "effective masses", "method": {"name": "r²SCAN without spin–orbit coupling or phonons, as the bare bands' conductivity masses, averaged over each edge's carriers at 300 K", "program": "The DFT code and BoltzTraP2 26.3.1", "known_error": "We have no test on magnets or on bands as narrow as its holes', whose masses depend strongly on the functional, and whose real carriers often hop as small polarons."}, "notes": ["A carrier's mass is the harmonic mean over directions.", "The distance to the next band is the least at one k-point, among the states within 0.1 eV of the edge.", "A density-of-states mass is that of one band with both spins which would hold as many carriers.", "The moments are held in their order, which a real crystal may have lost at 300 K. Another order, even of nearly the same energy, can halve or double a heavy mass.", "Coordinates of k are in the reciprocal axes of the conventional cell.", "The remaining notes are on the crystal's structure and ground state.", "The gap in r²SCAN is typically 20 to 30% too narrow, by our tests.", "r²SCAN can choose the wrong magnetic order, or give one to a crystal that really has none."], "caution": "The crystal's structure or ground state is in some doubt; see the notes after the results.", "structure": {"cell": {"a": 5.149, "c": 15.444}, "sites": [["Li", "6c", 0, 0, 0.1975], ["Gd", "3a", 0, 0, 0], ["I", "3b", 0, 0, 0.5], ["O", "18f", 0.0175, 0.3087, 0.569]], "relaxed_in": "r²SCAN", "starting_structure": "a guess, made by putting other elements into another crystal's structure, and relaxing or resizing it with learned potentials"}, "values": {"electron_mass_mₑ": 0.93, "electron_masses_by_direction_mₑ": {"in the ab plane": 1.2, "along c": 0.66}, "electron_density_of_states_mass_mₑ": 1.3, "effective_density_of_conduction_states_at_300_K_per_cm3": 3.6e+19, "conduction_bottom_at": "zone-boundary point k = (0, 0.5, 1)", "distance_to_the_next_conduction_band_of_its_spin_eV": 2.91, "distance_to_the_conduction_bottom_of_the_other_spin_eV": 0.21, "hole_mass_mₑ": 3.3, "hole_masses_by_direction_mₑ": {"in the ab plane": 3.9, "along c": 2.5}, "hole_density_of_states_mass_mₑ": 5.0, "effective_density_of_valence_states_at_300_K_per_cm3": 2.8e+20, "valence_top_at": "zone-boundary point k = (0.5, 0, 0.5)", "distance_to_the_next_valence_band_of_its_spin_eV": 0.0, "distance_to_the_valence_top_of_the_other_spin_eV": 0.11}, "ground_state": {"method": "r²SCAN", "program": "dft", "energy_above_hull_meV_per_atom": 0, "magnetic_order": "ferromagnetic", "kind_of_order_is_decided_in_this_method": false}, "notes_on_the_results": {"notes": ["The remaining notes are on the crystal's structure and ground state.", "The magnetic order is undecided, since the lowest states are too close to rank with confidence.", "The gap depends on the order: in r²SCAN and on the same k-points, another state, with opposed spins and no net moment, has a gap that is 0.16 eV wider."]}, "run_times": {"this_property": ["r²SCAN single point with band energies, 5 runs (10 atoms, 392 k-points, spin-polarised): from 6 s (bands at 78 k-points) to 21 s (bands at 320 k-points) on 16 vCPUs, summing to 73 s.", "BoltzTraP2, band interpolation and Boltzmann transport (10 atoms, 8 bands, 592 irreducible k-points): 11 s on 4 vCPUs (AMD EPYC).", "Together these used 20 vCPU-minutes."]}}